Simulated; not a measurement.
{"reaction": "SiH3N(CH3)2 + In(CH3)3 → SiH2(CH3)(N(CH3)2) + InH(CH3)2", "what": "Exchange of ligands in the gas: H on Si changes places with CH3 on the In of In(CH3)3.", "about": "One reaction of two uncharged molecules in the gas. The first is a precursor for atomic layer or chemical vapour deposition, a fragment of one or the product of its earlier exchanges, and the other a co-reactant, etchant, by-product or radical that it may meet. Such reactions run where doses overlap, and are only analogues of those on a surface. The reaction was listed by rule, so the same pair may react faster in another way, and its molecules may never have been made. Each is taken as a monomer, though some, such as BH3 and many of Al's, dimerise. Formulas show which atoms are joined, and no multiple bonds.", "method": {"program": "PySCF 2.15.1, in Gaussian basis sets with density fitting. Elements beyond Kr have scalar-relativistic core potentials, and lighter ones no relativity.", "search": "The learned potential OrbMol-v2 searched each molecule's shapes, conformers and spins. It sought the path from random guesses with the bonds half made, and by drawing the free molecules together, and followed each saddle down on both sides. Isomers of one complex are taken to interconvert freely.", "structures": "The lowest few forms of each molecule and the lowest path's saddles were relaxed in ωB97X-D3(BJ), in def2-TZVP with def2-SVP on C and H. So were that path's intermediates, and the reactants' complex and the deepest one where the potential binds them by over 34 kJ/mol, in one whole spin. That functional also gave the harmonic vibrations (by finite differences), the dipoles, the Mayer bond orders and the Hirshfeld charges, whose free atoms are spherical, spin-restricted Hartree–Fock ones.", "energies": "Single points on those structures in def2-TZVPD, with no counterpoise correction. ωB97M-V is the main method, and each molecule has the spin that is lowest in it. Open shells are unrestricted, and so is a singlet saddle, pair's complex or molecule with a partly filled d shell, where ωB97X-D3(BJ) finds that lower. Those states were tested for stability only in that functional, from which the others start. The d⁰ molecules of Cr, Ru and Os were tested too, unless a doubt says otherwise, but are taken as open shells only where all four functionals prefer that by 8 kJ/mol or more, since exact exchange favours it. Other singlet molecules are restricted and untested. r²SCAN has no exact exchange, and usually puts barriers too low. Spin–orbit coupling is left out, but for the levels of free O, OH and halogen atoms, which are from separate first-order PBE0 runs in our DFT code.", "CCSD(T)": "On restricted Hartree–Fock orbitals with a frozen core, in def2-TZVPP, plus MP2's change on going to def2-QZVPP. It isn't extrapolated to a complete basis. Transition metals' outer s and p shells, and the d shells of Ga to Br and In to I, are correlated in these valence bases with no counterpoise correction, which overbinds their saddles and complexes (by up to 26 kJ/mol, or 39%, in a few tests in MP2).", "thermal_terms": "Ideal gases at 1 bar, of rigid rotors with unscaled harmonic vibrations, each in one conformer. The entropy of modes under about 100 cm⁻¹ is damped by Grimme's formula. All the methods share these terms.", "rates": "Transition-state theory from the free reactants over each saddle, with Eckart's tunnelling. That is in series with their meeting, as hard spheres 5 Å across, and with the products' parting, by detailed balance with such a meeting (or for a single product, with its falling apart at kT/h). They're forward rates, in the limit of high pressure, with any complex in a steady state. An error of 10 kJ/mol changes one eightfold at 300 °C. The shared entropies' error can be tenfold too, and isn't in the spread."}, "known_errors": ["Against measurements on small molecules, ωB97M-V missed three of our five marks. Its reaction enthalpies are off by 7 kJ/mol on average (8%) in 27 cases with no transition metal, which passed, and by 20 (24%) in 14 with one, which missed. Its 16 rates of abstraction are off threefold on average, which passed. Its 12 other rates are off twentyfold, and their changes between like cases by 106%, which missed. The worst are its only two of transition metals: Ti(NMe2)4 with NH3 is ten million times too slow, for no known reason, and Fe(CO)4 with H2, which changes spin, 20,000 times too fast. Its 20 activation energies are off by 7 kJ/mol (42%), which missed. In that order CCSD(T), which lacks that Ti case, is off by 6%, 16%, elevenfold, eightfold and 21%. Four more cases have no calculated rate. Nearly all the rates are of silanes and germanes, and none is of Mo, W, Ru, Rh or Ir, nor of an exchange between centres, a silylation, an addition to an oxo or a transfer of O.", "In 47 random cases with a rate, most of them small, a separate search from other random starts gave one over ten times higher in 1 (2%), by 300,000 times, and over ten times lower in 2.", "DFT refines only the potential's lowest saddle for a stage, unless that fails. "], "molecules": {"SiH3N(CH3)2": {"spin": "singlet", "reacting_bonds": ["Si–H 1.49 Å, order 0.95"], "charges_e": ["Si +0.34"], "dipole_D": 1.06, "symmetry_number": 1}, "In(CH3)3": {"spin": "singlet", "reacting_bonds": ["In–C 2.15 Å, order 1.03"], "charges_e": ["In +0.60"], "dipole_D": 0.01, "symmetry_number": 6}, "SiH2(CH3)(N(CH3)2)": {"spin": "singlet", "reacting_bonds": ["Si–C 1.87 Å, order 1.10"], "charges_e": ["Si +0.36"], "dipole_D": 1.14, "symmetry_number": 1}, "InH(CH3)2": {"spin": "singlet", "reacting_bonds": ["In–H 1.74 Å, order 0.93"], "charges_e": ["In +0.55"], "dipole_D": 0.66, "symmetry_number": 2}}, "reaction_enthalpy_at_298_K_kJ_mol": {"ωB97M-V": -28.8, "PW6B95-D3(BJ)": -26.3, "PBE0-D3(BJ)": -28.8, "r²SCAN-D4": -29.0, "CCSD(T)": -21.1, "range": "7.9 kJ/mol, 29% of their mean size", "signs": "agree"}, "of_which_zero_point_kJ_mol": -0.6, "reaction_entropy_at_298_K_J_mol_K": -16.1, "ωB97M-V_reaction_free_energy_at_1_bar_kJ_mol": {"100 °C": -22.9, "200 °C": -21.6, "300 °C": -20.3, "400 °C": -19.1}, "paths": [{"whole_spin": "singlet", "tries": 176, "path": "The lowest found. A lower one may exist.", "stages": [{"saddle_between": "the reactants' complex and the products' complex, by descents on the potential, whose saddle is like this one", "imaginary_mode_cm-1": "228i", "enthalpy_over_the_free_reactants_at_298_K_kJ_mol": {"ωB97M-V": 84.7, "PW6B95-D3(BJ)": 77.7, "PBE0-D3(BJ)": 72.8, "r²SCAN-D4": 72.1, "range": "12.6 kJ/mol, 16% of their mean size", "signs": "agree"}, "of_which_zero_point_kJ_mol": 11.3, "entropy_at_298_K_J_mol_K": -204.5, "parting": ["Si–H 1.64 Å, order 0.56", "In–C 2.32 Å, order 0.56"], "forming": ["Si–C 2.33 Å, order 0.52", "In–H 1.91 Å, order 0.31"], "other_bonds_between_the_two": ["Si–In 2.78 Å, order 0.20"], "charge_on_the_first_reactants_atoms_e": -0.08, "structure_Å": "C 0.00 0.00 0.00; H 0.78 0.54 0.57; H -0.70 -0.45 0.71; H 0.50 -0.82 -0.55; N -0.70 0.90 -0.89; C 0.21 1.58 -1.80; H 0.71 0.88 -2.48; H -0.33 2.31 -2.42; H 0.99 2.13 -1.24; Si -2.43 1.04 -0.90; H -2.65 0.15 0.28; H -3.25 0.42 -1.98; H -2.23 2.38 -1.82; In -2.81 3.78 -0.66; C -4.11 4.92 -1.91; H -4.79 5.54 -1.30; H -3.55 5.60 -2.58; H -4.73 4.25 -2.53; C -4.13 2.12 0.27; H -4.90 2.92 0.31; H -3.87 1.86 1.31; H -4.67 1.27 -0.18; C -1.18 4.22 0.64; H -0.54 5.01 0.23; H -1.55 4.56 1.62; H -0.58 3.31 0.78"}], "lowest_complexes_found": [{"what": "the products' complex", "enthalpy_over_the_free_reactants_at_298_K_kJ_mol": {"ωB97M-V": -99.2, "PW6B95-D3(BJ)": -88.8, "PBE0-D3(BJ)": -92.3, "r²SCAN-D4": -96.3, "range": "10.4 kJ/mol, 11% of their mean size", "signs": "agree"}, "entropy_at_298_K_J_mol_K": -202.5, "parting": ["Si–H 3.20 Å, order 0.03", "In–C 3.68 Å, order 0.00"], "forming": ["Si–C 1.86 Å, order 1.15", "In–H 1.75 Å, order 0.91"], "other_bonds_between_the_two": ["N–In 2.39 Å, order 0.22"], "charge_on_the_first_reactants_atoms_e": 0.09}, {"what": "the reactants' complex", "enthalpy_over_the_free_reactants_at_298_K_kJ_mol": {"ωB97M-V": -63.1, "PW6B95-D3(BJ)": -54.5, "PBE0-D3(BJ)": -55.7, "r²SCAN-D4": -59.2, "range": "8.6 kJ/mol, 15% of their mean size", "signs": "agree"}, "entropy_at_298_K_J_mol_K": -191.2, "parting": ["Si–H 1.48 Å, order 0.96", "In–C 2.17 Å, order 1.04"], "forming": ["Si–C 3.52 Å, order 0.03", "In–H 3.38 Å, order 0.00"], "other_bonds_between_the_two": ["N–In 2.42 Å, order 0.19"], "charge_on_the_first_reactants_atoms_e": 0.22}]}], "rates": {"°C": [100, 200, 300, 400], "log10_rate_constant_cm3_per_molecule_and_s": {"ωB97M-V": [-29.0, -26.3, -24.6, -23.3], "PW6B95-D3(BJ)": [-28.0, -25.6, -23.9, -22.8], "PBE0-D3(BJ)": [-27.3, -25.0, -23.5, -22.4], "r²SCAN-D4": [-27.2, -24.9, -23.4, -22.3], "range": [1.8, 1.4, 1.2, 1.0]}, "ωB97M-V_log10_chance_per_collision": [-19.5, -16.9, -15.2, -13.9], "ωB97M-V_limited_at_300_°C_by": "a saddle", "ωB97M-V_tunnelling_factor_at_the_highest_saddle": [1.0, 1.0, 1.0, 1.0]}, "run_times": ["search over shapes, conformers and spins, with the learned potential OrbMol-v2, 4 runs (10 to 16 atoms): 17 to 32 s each on 4 vCPUs (AMD EPYC).", "ωB97X-D3(BJ) relaxations and vibrations, and single points in four functionals, in PySCF, 3 runs (10 to 13 atoms): 175 to 356 s each on 4 vCPUs (AMD EPYC).", "ωB97X-D3(BJ) relaxations and vibrations, and single points in four functionals, in PySCF (16 atoms): 295 s on 8 vCPUs (AMD EPYC).", "search for a reaction's path, with the learned potential OrbMol-v2, 2 runs (26 atoms): 973 to 1,182 s each on 16 vCPUs (AMD EPYC).", "ωB97X-D3(BJ) saddle search and vibrations, and single points in four functionals, in PySCF (26 atoms): 3,051 s on 8 vCPUs (AMD EPYC).", "ωB97X-D3(BJ) relaxation of a complex, its vibrations, and single points in four functionals, in PySCF, 2 runs (26 atoms): 1,904 to 3,674 s each on 8 vCPUs (AMD EPYC).", "CCSD(T) in a triple-zeta basis, and MP2 in that and a quadruple-zeta one, in PySCF, 3 runs (10 to 13 atoms): 217 to 517 s each on 8 vCPUs (AMD EPYC).", "CCSD(T) in a triple-zeta basis, and MP2 in that and a quadruple-zeta one, in PySCF (16 atoms): 469 s on 16 vCPUs (AMD EPYC)."]}